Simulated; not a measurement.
{"formula": "RaAs3", "space_group": "C2/m", "property": "plasma frequency and Fermi velocity", "method": {"name": "r²SCAN+rVV10", "program": "The DFT code and BoltzTraP2 26.3.1", "known_error": "In our tests on 28 metals, its plasma frequencies missed the measured ones by 13% in the median and were mostly too high, most of all in the magnets Fe and FeSn, at 1.7 and 2.6 times the measured."}, "notes": ["BoltzTraP2 interpolated the bands from 683 irreducible k-points. The sums over the Fermi surface are at 300 K, without spin–orbit coupling. The plasma frequency is Drude's, unscreened. All electrons are taken to have one mean free path λ, which isn't calculated. Correlations that make electrons heavier are left out.", "The remaining notes are on the crystal's structure and ground state.", "Nearly all the compounds of Ra from which the hull is built are copies of like elements' compounds, so a missing competing phase is likelier than usual."], "caution": "Some of these results are doubtful; see the notes after them.", "values": {"plasma_frequency_eV": 0.55, "rms_fermi_velocity_1e5_m_per_s": 2.96, "resistivity_times_mean_free_path_1e-16_ohm_m2": 514, "lowest_plasma_frequency_eV": 0.31, "highest_plasma_frequency_eV": 0.77, "resistivity_times_mean_free_path_along_best_axis_1e-16_ohm_m2": 284, "resistivity_times_mean_free_path_along_worst_axis_1e-16_ohm_m2": null}, "structure": {"cell": {"a": 10.45, "b": 7.865, "c": 6.171, "beta": 113.65}, "sites": [["Ra", "4i", 0.1631, 0, 0.3414], ["As", "4i", 0.4907, 0, 0.1959], ["As", "8j", 0.1393, 0.2373, 0.8233]], "relaxed_in": "r²SCAN+rVV10", "starting_structure": "a guess, made by putting other elements into another crystal's structure, with its cell estimated from like compounds, by learned potentials and a fit to DFT's volumes"}, "ground_state": {"method": "r²SCAN+rVV10", "program": "dft", "energy_above_hull_meV_per_atom": 8, "magnetic_order": "none"}, "notes_on_the_results": {"notes": ["The plasma frequency is 0.77 eV along b, 0.46 at 4° from a and 0.31 at 4° from the normal to the ab plane, with a root mean square of 0.55. On their own k-mesh, these sums have 0.038 states per eV and atom at the Fermi level.", "The resistivity times λ is 284 × 10⁻¹⁶ Ω m² along b, 641 at 4° from a and 1300 at 4° from the normal to the ab plane, with a harmonic mean of 514. A product of over 999 isn't given as a value, since it is only rough, and the k-mesh's noise can make it far too low.", "In this method it has few carriers, whose number rests on a slight overlap of the bands, so these figures are only rough.", "The remaining notes are on the crystal's structure and ground state.", "The crystal lies 8 meV per atom above another structure of this formula, one built by analogy with a form of SrP₃, in space group C2/m too but with its atoms arranged differently.", "The ground state's bands, in r²SCAN+rVV10, touch or overlap only slightly, and that functional can close a real gap."]}, "run_times": {"this_property": ["r²SCAN+rVV10 single point with band energies, 5 runs (8 atoms, 192 k-points): from 15 s (bands at 320 k-points) to 43 s (bands at 683 k-points) on 16 vCPUs, summing to 2.1 min.", "BoltzTraP2, band interpolation and Boltzmann transport, 3 runs (8 atoms, 3 bands): from 2 s (100 irreducible k-points) to 3 s (683 irreducible k-points) on 4 vCPUs (AMD EPYC), summing to 7 s.", "Together these used 34 vCPU-minutes."]}}